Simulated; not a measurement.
{"formula": "BaSr19", "space_group": "P4/mmm", "property": "magnetic ground state among collinear orders", "method": {"name": "r²SCAN", "program": "dft", "known_error": "On metals with no moment on V to Ni or in an f shell in our tests, it told rightly whether a magnet has a net moment or is an antiferromagnet in 4 of 7, gave moments to 7 of 18 that have no magnetic order, and made weak magnets' moments several times too large. Its competing phases and elements may have used any of our builds. Put on one zero, their energies agreed within 0.13 meV per atom in nine of ten, but about one magnetic run in fifty ended in another state."}, "notes": ["The moments are spins alone, and a site's is that within a sphere whose radius is about 0.4 of its atom's shortest bond.", "A label such as Sr1 counts that element's sites, in the structure's order."], "caution": "Some of these results are doubtful; see the notes after them.", "values": {"magnetic_order": "ferromagnetic", "kind_of_order_is_decided_in_this_method": true, "net_moment_μB_per_formula_unit": 3.76, "magnetisation_T": 0.038, "site_moments_μB": {"Ba": 0.04, "Sr1": 0.03, "Sr2": 0.06, "Sr3": 0.06, "Sr4": 0.06, "Sr5": 0.07, "Sr6": 0.06, "Sr7": 0.05, "Sr8": 0.07}, "spin_polarisation_at_fermi_level_percent": -3, "list_of_orders": [{"order": "parallel spins", "energy_meV_per_magnetic_atom": 0}, {"order": "no moments", "energy_meV_per_magnetic_atom": 6.9}]}, "structure": {"cell": {"a": 6.125, "c": 30.788}, "sites": [["Ba", "1a", 0, 0, 0], ["Sr", "1c", 0.5, 0.5, 0], ["Sr", "2e", 0, 0.5, 0.5], ["Sr", "2g", 0, 0, 0.2026], ["Sr", "2g", 0, 0, 0.401], ["Sr", "2h", 0.5, 0.5, 0.2028], ["Sr", "2h", 0.5, 0.5, 0.401], ["Sr", "4i", 0, 0.5, 0.1032], ["Sr", "4i", 0, 0.5, 0.3019]], "relaxed_in": "r²SCAN", "starting_structure": "a guess, made by putting other elements into another crystal's structure, and relaxing or resizing it with learned potentials"}, "ground_state": {"method": "r²SCAN", "program": "dft", "energy_above_hull_meV_per_atom": 7}, "notes_on_the_results": {"notes": ["By their coarse meshes of k-points, the list's energies can be several meV off.", "The polarisation is averaged over about 0.1 eV, and is negative since it favours the minority spin.", "DFT often gives a metal weak moments that the real one lacks, so this one's may not be real.", "This is the lowest state found from 11 collinear starts. The list's distances and energies, per Ba or Sr atom, are from rougher runs with fewer k-points, on the structure relaxed from parallel spins. With the two compared states relaxed and with the full k-points, the best other state lies 7.5 meV per Ba or Sr atom higher."]}}